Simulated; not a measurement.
{"material": "P2₁/c La₂SiO₅(100) on R-3m MgCN₂(11-20)", "family": "junctions of semiconductors and insulators", "design": {"substrate": "MgCN2", "film": "La2SiO5", "fit": 1}, "method": "One abrupt interface between two stoichiometric slabs in vacuum, at 0 K, with the film strained to the substrate. Indices are on the axes of each space group's standard setting. Each crystal was relaxed beforehand in r²SCAN+rVV10 in VASP. The learned potential PET-MAD ranked its faces and endings, and with D3 chose the arrangement, and but for magnetic metals and some other magnets set the film's thinning and inner displacements and each slab's far face, which DFT holds as they are. r²SCAN+rVV10 in our DFT code (PAW, 480 eV, dipole correction) relaxed up to 6 Å on each side of the interface, and the same atoms of each slab alone, for up to three pairs of endings. The values are those of the pair with the highest work of separation less the cost of its two cuts, which is the potential's less what the bare slabs gain in DFT. Band edges are those of the unstrained bulk crystals in HSE06, plus any spin–orbit shift from r²SCAN in VASP, lined up by the atoms' potentials in each slab's middle, and followed to the interface along any field there.", "check_against_measurements": {"summary": "The valence offsets were compared with published measurements on 103 pairs, whatever face was measured, and the conduction offsets on 40, many of them derived from measured gaps. They were 0.91 and 0.93 eV off (root mean square). Half of the valence offsets were within 0.38 eV, but 19 missed by over 1 eV, and the worst by 3.9 eV. Sorted afterwards, those with a face that is said to be made neutral by a partly filled plane, or with a warning of a field, did no better than predicting no change, and those with a gap of over 6 eV were about 1.2 eV off. The work and the dipole are unchecked. About a fifth of the library was added after this comparison: most of its magnets, ordered alloys and semimetals, every crystal of over 24 atoms, and those with Pr, Nd or a noble gas.", "properties": {"valence offset": {"bar": "missed, with a mean error in a change of 0.92 eV, against a bar of 0.35 and 1.76 for predicting no change", "least_change_taken_as_resolved": "0.95 eV"}, "conduction offset": {"bar": "missed, with a mean error in a change of 0.70 eV, against a bar of 0.35 and 1.42 for predicting no change", "least_change_taken_as_resolved": "0.95 eV"}}}, "known_limit": "Our DFT code often warns that a k-mesh, which is shifted off Γ, lacks the crystal's symmetry. For 107 bulk crystals with that warning, the HSE06 gaps were within 0.1 eV of VASP's. Its effect on the slabs is untested.", "warnings": ["Only those faces of La₂SiO₅ that have small cells were tried, so it may have one of lower energy.", "Nothing tests how far the two crystals would react in time, or whether this interface could be grown. Other faces, endings or oxygen contents can give very different values."], "caution": "Some of these results are doubtful; see the notes after them.", "substrate": {"formula": "MgCN2", "space_group": "R-3m", "lattice_lengths_A": [3.243, 3.243, 14.116], "face": "(11-20)", "cells_in_the_ending": 1, "outer_planes_before_relaxing": "MgCN₂, MgCN₂ at 1.6 Å", "on_the_relaxed_bare_face": "each element's outermost atom lies at a depth of 0.0 Å for C, 0.0 Å for N and 0.3 Å for Mg", "hse06_gap_eV": 5.03, "r2scan_rvv10_gap_without_spin_orbit_coupling_eV": 4.21, "spin_orbit_coupling_included": false, "bare_ionisation_energy_eV": 6.03, "bare_electron_affinity_eV": 1.01}, "film": {"formula": "La2SiO5", "space_group": "P2_1/c", "lattice_lengths_A": [9.279, 7.502, 7.012], "face": "(100)", "cells_in_the_ending": 1, "outer_planes_before_relaxing": "La₂O₂, O₂ at 0.4 Å, Si₂O₂ at 1.0 Å, O₄ at 2.6 Å", "on_the_relaxed_bare_face": "each element's outermost atom lies at a depth of 0.0 Å for O, 0.1 Å for La and 0.6 Å for Si", "note": "The lattice lengths are the unstrained crystal's, and the bare levels the strained film's.", "hse06_gap_eV": 6.24, "r2scan_rvv10_gap_without_spin_orbit_coupling_eV": 5.07, "spin_orbit_coupling_included": true, "bare_ionisation_energy_eV": 5.98, "bare_electron_affinity_eV": -0.26}, "fit": "2 cells of La₂SiO₅(100) on 4 of MgCN₂(11-20), with [011] along [1-10-1], in 105.7 Å² and 384 atoms; the film is strained by +2.2% and −1.7% in the plane and −0.1% along its normal", "values": {"valence_offset_eV": -1.4, "conduction_offset_eV": -0.18, "work_of_separation_J_per_m2": 1.18, "shortest_distance_across_A": 2.05, "interface_dipole_eV": -1.44, "alignment": "staggered (type II), with the lower conduction edge in La₂SiO₅ and the higher valence edge in MgCN₂"}, "standard_errors": {}, "definitions": {"valence_offset_eV": "The film's valence edge less the substrate's.", "conduction_offset_eV": "The film's conduction edge less the substrate's.", "work_of_separation_J_per_m2": "The energy to part the interface into two relaxed slabs, with the film still strained.", "shortest_distance_across_A": "The shortest distance between an atom of the substrate and one of the film.", "interface_dipole_eV": "How far joining raises the film's levels against the substrate's, from where a common vacuum level puts them."}, "search": ["the learned potential PET-MAD, with D3's dispersion, relaxed 32 placings, and has a work of separation of 1.17 J/m² for this one", "MgCN₂ ends, before relaxing and in one cell of its face, in MgCN₂, MgCN₂ at 1.6 Å", "La₂SiO₅ ends, before relaxing and in one cell of its face, in La₂O₂, O₂ at 0.4 Å, Si₂O₂ at 1.0 Å, O₄ at 2.6 Å"], "other_endings": [], "bonding": "shortest distance across 2.05 Å (O–Mg, the film's atom first); contacts within 1.17 times their covalent radii and 0.7 Å of both atoms' shortest: O–Mg 5.7 per nm² at 2.05–2.19 Å, La–N 5.7 per nm² at 2.51–2.92 Å, Si–Mg 0.9 per nm² at 2.68 Å, La–C 3.8 per nm² at 2.70–3.22 Å", "structure": {"cell_A": [[-10.128, 0.0, 0.0], [-0.911, -10.438, 0.0], [0.0, 0.0, 57.6]], "symbols": "Mg C N N Mg C N N Mg C N N Mg C N N Mg C N N Mg C N N Mg C N N Mg C N N Mg C N N Mg C N N Mg C N N Mg C N N Mg C N N Mg C N N Mg C N N Mg C N N Mg C N N Mg C N N Mg C N N Mg C N N Mg C N N Mg C N N Mg C N N Mg C N N Mg C N N Mg C N N Mg C N N Mg C N N Mg C N N Mg C N N Mg C N N Mg C N N Mg C N N Mg C N N Mg C N N Mg C N N Mg C N N Mg C N N Mg C N N Mg C N N Mg C N N Mg C N N Mg C N N Mg C N N Mg C N N Mg C N N Mg C N N Mg C N N O O La La O O Si Si O O O O O O La La La La O O O O O O Si Si O O La La O O O O La La O O Si Si O O O O O O La La La La O O O O O O Si Si O O La La O O O O La La O O Si Si O O O O O O La La La La O O O O O O Si Si O O La La O O O O La La O O Si Si O O O O O O La La La La O O O O O O Si Si O O La La O O O O La La O O Si Si O O O O O O La La La La O O O O O O Si Si O O La La O O O O La La O O Si Si O O O O O O La La La La O O O O O O Si Si O O La La O O", "substrate_atoms": 192, "positions_from_the_learned_potential_A": [[-4.02, -2.61, 6.95], [-7.59, -0.0, 6.67], [-4.48, -4.57, 6.69], [-8.63, -0.65, 6.7], [-5.97, -10.44, 8.22], [-6.55, -2.61, 8.37], [-5.45, -2.1, 8.37], [-7.66, -3.12, 8.38], [-4.02, -2.61, 10.01], [-7.6, -0.0, 9.96], [-4.39, -4.75, 9.96], [-8.73, -0.47, 9.96], [-5.06, -0.0, 11.6], [-6.56, -2.61, 11.6], [-5.42, -2.16, 11.6], [-7.7, -3.06, 11.6], [-4.03, -2.61, 13.22], [-7.6, -0.0, 13.22], [-4.38, -4.77, 13.22], [-8.73, -0.45, 13.22], [-5.06, -0.0, 14.84], [-6.56, -2.61, 14.84], [-5.42, -2.16, 14.84], [-7.7, -3.06, 14.84], [-4.03, -2.61, 16.46], [-7.6, -0.0, 16.46], [-4.38, -4.77, 16.46], [-8.73, -0.45, 16.46], [-5.06, -0.0, 18.08], [-6.56, -2.61, 18.08], [-5.42, -2.16, 18.08], [-7.7, -3.06, 18.08], [-4.02, -2.61, 19.71], [-7.59, -0.0, 19.71], [-4.39, -4.77, 19.73], [-8.73, -0.45, 19.7], [-5.93, -10.42, 21.34], [-6.54, -2.6, 21.3], [-5.41, -2.14, 21.35], [-7.67, -3.07, 21.27], [-3.99, -2.59, 22.99], [-8.42, -10.44, 22.93], [-4.44, -4.74, 23.06], [-8.62, -0.49, 22.89], [-8.29, -5.19, 24.39], [-6.47, -2.65, 24.41], [-5.43, -2.05, 24.5], [-7.56, -3.22, 24.4], [-9.08, -2.61, 6.95], [-2.53, -0.0, 6.67], [-9.54, -4.57, 6.69], [-3.56, -0.65, 6.7], [-11.03, -10.44, 8.22], [-1.49, -2.61, 8.37], [-0.39, -2.1, 8.37], [-2.59, -3.12, 8.38], [-9.09, -2.61, 10.01], [-2.53, -0.0, 9.96], [-9.46, -4.75, 9.96], [-3.66, -0.47, 9.96], [-10.13, -0.0, 11.6], [-1.49, -2.61, 11.6], [-0.36, -2.16, 11.6], [-2.63, -3.06, 11.6], [-9.09, -2.61, 13.22], [-2.53, -0.0, 13.22], [-9.45, -4.77, 13.22], [-3.67, -0.45, 13.22], [-10.13, -0.0, 14.84], [-1.49, -2.61, 14.84], [-0.36, -2.16, 14.84], [-2.63, -3.06, 14.84], [-9.09, -2.61, 16.46], [-2.53, -0.0, 16.46], [-9.45, -4.77, 16.46], [-3.67, -0.45, 16.46], [-10.13, -0.0, 18.08], [-1.49, -2.61, 18.08], [-0.36, -2.16, 18.08], [-2.63, -3.06, 18.08], [-9.09, -2.6, 19.68], [-3.44, -10.44, 19.72], [-9.46, -4.76, 19.68], [-3.66, -0.45, 19.71], [-10.12, -0.01, 21.31], [-1.49, -2.61, 21.33], [-0.37, -2.15, 21.32], [-2.62, -3.08, 21.34], [-9.03, -2.6, 22.86], [-2.48, -0.02, 23.03], [-9.56, -4.69, 22.86], [-3.63, -0.41, 23.0], [-2.93, -5.16, 24.72], [-1.31, -2.64, 24.44], [-0.23, -2.09, 24.58], [-2.43, -3.11, 24.45], [-1.94, -7.83, 6.95], [-5.51, -5.22, 6.67], [-2.4, -9.78, 6.69], [-6.55, -5.87, 6.7], [-2.98, -5.22, 8.22], [-4.48, -7.83, 8.37], [-3.38, -7.31, 8.37], [-5.58, -8.34, 8.38], [-1.94, -7.83, 10.01], [-5.52, -5.22, 9.96], [-2.32, -9.97, 9.96], [-6.65, -5.69, 9.96], [-2.99, -5.22, 11.6], [-4.48, -7.83, 11.6], [-3.34, -7.38, 11.6], [-5.62, -8.28, 11.6], [-1.95, -7.83, 13.22], [-5.52, -5.22, 13.22], [-2.3, -9.98, 13.22], [-6.66, -5.67, 13.22], [-2.99, -5.22, 14.84], [-4.48, -7.83, 14.84], [-3.34, -7.38, 14.84], [-5.62, -8.28, 14.84], [-1.95, -7.83, 16.46], [-5.52, -5.22, 16.46], [-2.3, -9.98, 16.46], [-6.66, -5.67, 16.46], [-2.99, -5.22, 18.08], [-4.48, -7.83, 18.08], [-3.34, -7.38, 18.08], [-5.62, -8.28, 18.08], [-1.95, -7.82, 19.71], [-5.52, -5.22, 19.71], [-2.31, -9.98, 19.72], [-6.66, -5.67, 19.7], [-3.02, -5.23, 21.37], [-4.49, -7.83, 21.33], [-3.35, -7.4, 21.34], [-5.64, -8.26, 21.32], [-1.98, -7.87, 22.99], [-5.57, -5.2, 23.02], [-2.23, -10.06, 23.06], [-6.71, -5.66, 22.98], [-5.94, -10.4, 24.63], [-4.61, -7.75, 24.47], [-3.45, -7.38, 24.47], [-5.76, -8.14, 24.55], [-7.01, -7.83, 6.95], [-10.58, -5.22, 6.67], [-7.47, -9.78, 6.69], [-1.48, -5.87, 6.7], [-8.04, -5.22, 8.22], [-9.54, -7.83, 8.37], [-8.44, -7.31, 8.37], [-10.65, -8.34, 8.38], [-7.01, -7.83, 10.01], [-0.46, -5.22, 9.96], [-7.38, -9.97, 9.96], [-1.59, -5.69, 9.96], [-8.05, -5.22, 11.6], [-9.55, -7.83, 11.6], [-8.41, -7.38, 11.6], [-10.68, -8.28, 11.6], [-7.01, -7.83, 13.22], [-10.58, -5.22, 13.22], [-7.37, -9.98, 13.22], [-1.59, -5.67, 13.22], [-8.05, -5.22, 14.84], [-9.55, -7.83, 14.84], [-8.41, -7.38, 14.84], [-10.68, -8.28, 14.84], [-7.01, -7.83, 16.46], [-10.58, -5.22, 16.46], [-7.37, -9.98, 16.46], [-1.59, -5.67, 16.46], [-8.05, -5.22, 18.08], [-9.55, -7.83, 18.08], [-8.41, -7.38, 18.08], [-10.68, -8.28, 18.08], [-7.01, -7.83, 19.69], [-0.47, -5.22, 19.71], [-7.37, -9.99, 19.72], [-1.6, -5.67, 19.73], [-8.06, -5.2, 21.28], [-9.57, -7.83, 21.33], [-8.44, -7.36, 21.29], [-10.69, -8.3, 21.37], [-7.08, -7.78, 22.91], [-0.54, -5.21, 22.92], [-7.31, -9.94, 22.98], [-1.64, -5.72, 23.0], [-9.84, -0.01, 24.48], [-9.69, -7.81, 24.55], [-8.59, -7.28, 24.45], [-10.77, -8.36, 24.65], [-0.75, -1.26, 50.89], [-8.25, -3.67, 50.76], [-2.53, -2.82, 50.9], [-2.05, -7.19, 50.88], [-0.83, -4.34, 50.92], [-5.28, -3.82, 50.93], [-9.92, -0.12, 50.3], [-9.5, -4.55, 50.23], [-3.85, -0.98, 50.22], [-3.69, -5.66, 50.24], [-0.15, -0.09, 48.66], [-9.52, -4.21, 48.59], [-2.69, -3.05, 48.65], [-1.82, -7.05, 48.63], [-4.27, -1.34, 47.73], [-3.33, -5.24, 47.77], [-0.71, -2.38, 47.52], [-2.65, -9.01, 47.52], [-2.24, -0.74, 46.63], [-8.7, -2.01, 46.65], [-4.76, -3.51, 46.55], [-1.21, -4.89, 46.55], [-1.01, -2.79, 45.06], [-2.26, -8.75, 45.07], [-5.23, -3.66, 44.99], [-1.01, -4.43, 45.0], [-9.66, -4.81, 44.41], [-10.52, -10.39, 44.4], [-1.96, -0.7, 44.2], [-8.74, -2.31, 44.2], [-4.5, -2.63, 44.01], [-2.1, -5.09, 44.02], [-3.37, -9.36, 42.45], [-0.25, -1.68, 42.44], [-10.51, -6.07, 42.25], [-3.73, -4.46, 42.25], [-2.82, -1.96, 42.04], [-2.85, -6.82, 42.05], [-2.63, -8.33, 41.46], [-1.34, -2.34, 41.46], [-1.33, -3.98, 41.4], [-5.61, -3.25, 41.38], [-7.7, -3.25, 39.89], [-1.17, -1.92, 39.88], [-4.74, -0.85, 39.82], [-3.76, -4.73, 39.81], [-1.58, -4.36, 38.92], [-5.27, -3.05, 38.92], [-2.71, -0.21, 38.75], [-9.15, -1.52, 38.74], [-9.68, -3.72, 37.84], [-1.45, -10.28, 37.86], [-2.12, -6.54, 37.77], [-3.12, -2.64, 37.78], [-2.96, -0.59, 36.27], [-8.81, -1.32, 36.29], [-2.57, -6.68, 36.21], [-2.96, -2.23, 36.21], [-1.48, -2.61, 35.62], [-2.34, -8.19, 35.61], [-9.43, -3.72, 35.42], [-0.56, -0.11, 35.42], [-1.83, -5.65, 35.22], [-4.04, -2.89, 35.23], [-9.92, -1.93, 33.66], [-3.11, -9.92, 33.65], [-2.33, -3.87, 33.46], [-5.68, -2.26, 33.46], [-10.28, -4.98, 33.26], [-4.8, -4.61, 33.26], [-9.19, -0.91, 32.67], [-3.28, -0.14, 32.67], [-3.28, -1.78, 32.61], [-2.95, -6.26, 32.59], [-9.66, -1.08, 31.14], [-4.05, -10.12, 31.11], [-2.07, -3.78, 31.03], [-5.7, -2.54, 30.98], [-3.59, -2.19, 30.01], [-2.51, -5.95, 30.21], [-10.16, -3.19, 29.94], [-1.87, -9.75, 30.04], [-1.55, -1.44, 29.12], [-8.03, -2.72, 29.11], [-4.19, -4.66, 29.03], [-10.47, -5.6, 28.71], [-10.38, -3.39, 27.42], [-1.64, -9.47, 27.54], [-4.46, -4.16, 27.45], [-10.33, -5.04, 27.15], [-3.57, -0.09, 26.28], [-9.03, -0.36, 26.37], [-1.8, -1.51, 26.83], [-8.08, -2.66, 26.78], [-3.56, -2.81, 27.47], [-1.4, -5.65, 26.25], [-6.27, -6.48, 50.89], [-3.64, -8.89, 50.76], [-8.05, -8.04, 50.9], [-6.66, -1.97, 50.88], [-6.35, -9.56, 50.92], [-10.8, -9.04, 50.93], [-5.32, -5.33, 50.3], [-4.89, -9.76, 50.23], [-9.37, -6.2, 50.22], [-8.3, -0.44, 50.24], [-5.67, -5.31, 48.66], [-4.91, -9.43, 48.59], [-8.21, -8.27, 48.65], [-6.43, -1.83, 48.63], [-9.79, -6.56, 47.73], [-7.94, -0.02, 47.77], [-6.23, -7.6, 47.52], [-7.26, -3.79, 47.52], [-7.76, -5.96, 46.63], [-4.09, -7.23, 46.65], [-10.28, -8.73, 46.55], [-6.73, -10.11, 46.55], [-6.53, -8.01, 45.06], [-6.86, -3.53, 45.07], [-10.75, -8.88, 44.99], [-6.53, -9.65, 45.0], [-5.05, -10.03, 44.41], [-5.0, -5.18, 44.4], [-7.48, -5.92, 44.2], [-4.13, -7.53, 44.2], [-10.02, -7.85, 44.01], [-7.62, -10.31, 44.02], [-7.98, -4.14, 42.45], [-5.77, -6.9, 42.44], [-4.99, -0.85, 42.25], [-9.25, -9.68, 42.25], [-8.34, -7.18, 42.04], [-7.46, -1.6, 42.05], [-7.24, -3.11, 41.46], [-6.86, -7.56, 41.46], [-6.85, -9.2, 41.4], [-1.0, -8.46, 41.38], [-3.09, -8.47, 39.89], [-6.69, -7.14, 39.88], [-10.26, -6.07, 39.82], [-9.28, -9.95, 39.81], [-7.1, -9.58, 38.92], [-10.79, -8.27, 38.92], [-8.23, -5.43, 38.75], [-4.54, -6.74, 38.74], [-5.08, -8.94, 37.84], [-6.05, -5.06, 37.86], [-6.72, -1.32, 37.77], [-8.64, -7.86, 37.78], [-8.48, -5.81, 36.27], [-4.2, -6.54, 36.29], [-7.18, -1.46, 36.21], [-8.48, -7.45, 36.21], [-7.0, -7.83, 35.62], [-6.95, -2.97, 35.61], [-4.82, -8.93, 35.42], [-6.08, -5.33, 35.42], [-6.44, -0.43, 35.22], [-9.56, -8.1, 35.23], [-5.31, -7.15, 33.66], [-7.71, -4.7, 33.65], [-7.85, -9.09, 33.46], [-1.07, -7.48, 33.46], [-5.67, -10.19, 33.26], [-10.32, -9.83, 33.26], [-4.58, -6.12, 32.67], [-8.8, -5.36, 32.67], [-8.8, -7.0, 32.61], [-7.56, -1.04, 32.59], [-5.06, -6.25, 31.13], [-8.66, -4.92, 31.09], [-7.58, -9.04, 30.99], [-1.03, -7.72, 31.05], [-9.08, -7.4, 30.0], [-7.12, -0.78, 30.16], [-5.47, -8.34, 29.98], [-6.52, -4.55, 29.83], [-7.09, -6.75, 28.99], [-3.22, -7.89, 29.22], [-9.71, -9.97, 29.0], [-4.93, -0.25, 28.78], [-5.29, -8.43, 27.59], [-6.08, -3.86, 27.47], [-10.12, -9.59, 27.46], [-5.66, -10.02, 27.29], [-8.83, -5.15, 26.43], [-4.09, -5.33, 26.4], [-7.28, -7.41, 26.66], [-2.84, -7.55, 26.88], [-9.38, -8.15, 27.34], [-7.02, -9.98, 26.42]], "relaxed_positions_A": [[-4.02, -2.61, 6.95], [-7.59, -0.0, 6.67], [-4.48, -4.57, 6.69], [-8.63, -0.65, 6.7], [-5.97, -10.44, 8.22], [-6.55, -2.61, 8.37], [-5.45, -2.1, 8.37], [-7.66, -3.12, 8.38], [-4.02, -2.61, 10.01], [-7.6, -0.0, 9.96], [-4.39, -4.75, 9.96], [-8.73, -0.47, 9.96], [-5.06, 0.0, 11.6], [-6.56, -2.61, 11.6], [-5.42, -2.16, 11.6], [-7.7, -3.06, 11.6], [-4.03, -2.61, 13.22], [-7.6, 0.0, 13.22], [-4.38, -4.77, 13.22], [-8.73, -0.45, 13.22], [-5.06, 0.0, 14.84], [-6.56, -2.61, 14.84], [-5.42, -2.16, 14.84], [-7.7, -3.06, 14.84], [-4.03, -2.61, 16.46], [-7.6, 0.0, 16.46], [-4.38, -4.77, 16.46], [-8.73, -0.45, 16.46], [-5.06, 0.0, 18.08], [-6.56, -2.61, 18.08], [-5.42, -2.16, 18.08], [-7.7, -3.06, 18.08], [-4.02, -2.61, 19.72], [-7.59, 0.0, 19.71], [-4.38, -4.77, 19.73], [-8.73, -0.44, 19.69], [-5.93, -10.42, 21.35], [-6.53, -2.6, 21.31], [-5.4, -2.14, 21.35], [-7.66, -3.06, 21.27], [-3.99, -2.6, 23.03], [-8.41, -10.43, 22.93], [-4.42, -4.75, 23.05], [-8.62, -0.49, 22.88], [-8.3, -5.19, 24.4], [-6.48, -2.64, 24.42], [-5.45, -2.04, 24.52], [-7.58, -3.22, 24.4], [-9.08, -2.61, 6.95], [-2.53, -0.0, 6.67], [-9.54, -4.57, 6.69], [-3.56, -0.65, 6.7], [-11.03, -10.44, 8.22], [-1.49, -2.61, 8.37], [-0.39, -2.1, 8.37], [-2.59, -3.12, 8.38], [-9.09, -2.61, 10.01], [-2.53, -0.0, 9.96], [-9.46, -4.75, 9.96], [-3.66, -0.47, 9.96], [-10.13, 0.0, 11.6], [-1.49, -2.61, 11.6], [-0.36, -2.16, 11.6], [-2.63, -3.06, 11.6], [-9.09, -2.61, 13.22], [-2.53, 0.0, 13.22], [-9.45, -4.77, 13.22], [-3.67, -0.45, 13.22], [-10.13, 0.0, 14.84], [-1.49, -2.61, 14.84], [-0.36, -2.16, 14.84], [-2.63, -3.06, 14.84], [-9.09, -2.61, 16.46], [-2.53, 0.0, 16.46], [-9.45, -4.77, 16.46], [-3.67, -0.45, 16.46], [-10.13, 0.0, 18.08], [-1.49, -2.61, 18.08], [-0.36, -2.16, 18.08], [-2.63, -3.06, 18.08], [-9.09, -2.6, 19.69], [-3.43, -10.43, 19.72], [-9.46, -4.76, 19.68], [-3.66, -0.45, 19.71], [-10.11, -0.0, 21.32], [-1.49, -2.61, 21.33], [-0.36, -2.14, 21.32], [-2.62, -3.07, 21.35], [-9.04, -2.6, 22.89], [-2.47, -0.01, 23.03], [-9.55, -4.69, 22.85], [-3.63, -0.41, 23.01], [-2.91, -5.18, 24.76], [-1.32, -2.64, 24.43], [-0.24, -2.08, 24.58], [-2.44, -3.12, 24.47], [-1.94, -7.83, 6.95], [-5.51, -5.22, 6.67], [-2.4, -9.78, 6.69], [-6.55, -5.87, 6.7], [-2.98, -5.22, 8.22], [-4.48, -7.83, 8.37], [-3.38, -7.31, 8.37], [-5.58, -8.34, 8.38], [-1.94, -7.83, 10.01], [-5.52, -5.22, 9.96], [-2.32, -9.97, 9.96], [-6.65, -5.69, 9.96], [-2.99, -5.22, 11.6], [-4.48, -7.83, 11.6], [-3.34, -7.38, 11.6], [-5.62, -8.28, 11.6], [-1.95, -7.83, 13.22], [-5.52, -5.22, 13.22], [-2.3, -9.98, 13.22], [-6.66, -5.67, 13.22], [-2.99, -5.22, 14.84], [-4.48, -7.83, 14.84], [-3.34, -7.38, 14.84], [-5.62, -8.28, 14.84], [-1.95, -7.83, 16.46], [-5.52, -5.22, 16.46], [-2.3, -9.98, 16.46], [-6.66, -5.67, 16.46], [-2.99, -5.22, 18.08], [-4.48, -7.83, 18.08], [-3.34, -7.38, 18.08], [-5.62, -8.28, 18.08], [-1.95, -7.82, 19.72], [-5.52, -5.22, 19.71], [-2.3, -9.98, 19.72], [-6.65, -5.67, 19.7], [-3.02, -5.23, 21.38], [-4.49, -7.83, 21.33], [-3.34, -7.4, 21.34], [-5.63, -8.26, 21.33], [-1.97, -7.87, 23.01], [-5.56, -5.2, 23.02], [-2.22, -10.05, 23.05], [-6.7, -5.65, 22.99], [-5.95, -10.39, 24.66], [-4.6, -7.75, 24.49], [-3.43, -7.38, 24.48], [-5.75, -8.14, 24.57], [-7.01, -7.83, 6.95], [-10.58, -5.22, 6.67], [-7.47, -9.78, 6.69], [-1.48, -5.87, 6.7], [-8.04, -5.22, 8.22], [-9.54, -7.83, 8.37], [-8.44, -7.31, 8.37], [-10.65, -8.34, 8.38], [-7.01, -7.83, 10.01], [-0.46, -5.22, 9.96], [-7.38, -9.97, 9.96], [-1.59, -5.69, 9.96], [-8.05, -5.22, 11.6], [-9.55, -7.83, 11.6], [-8.41, -7.38, 11.6], [-10.68, -8.28, 11.6], [-7.01, -7.83, 13.22], [-10.58, -5.22, 13.22], [-7.37, -9.98, 13.22], [-1.59, -5.67, 13.22], [-8.05, -5.22, 14.84], [-9.55, -7.83, 14.84], [-8.41, -7.38, 14.84], [-10.68, -8.28, 14.84], [-7.01, -7.83, 16.46], [-10.58, -5.22, 16.46], [-7.37, -9.98, 16.46], [-1.59, -5.67, 16.46], [-8.05, -5.22, 18.08], [-9.55, -7.83, 18.08], [-8.41, -7.38, 18.08], [-10.68, -8.28, 18.08], [-7.01, -7.83, 19.7], [-0.46, -5.22, 19.71], [-7.36, -9.99, 19.72], [-1.6, -5.67, 19.73], [-8.05, -5.21, 21.29], [-9.56, -7.82, 21.33], [-8.43, -7.36, 21.29], [-10.69, -8.29, 21.36], [-7.07, -7.78, 22.93], [-0.53, -5.21, 22.92], [-7.3, -9.93, 22.98], [-1.63, -5.72, 23.0], [-9.82, -0.02, 24.51], [-9.67, -7.83, 24.54], [-8.58, -7.28, 24.42], [-10.75, -8.38, 24.64], [-0.76, -1.28, 50.92], [-8.26, -3.69, 50.79], [-2.55, -2.83, 50.93], [-2.06, -7.2, 50.91], [-0.85, -4.36, 50.95], [-5.29, -3.83, 50.96], [-9.94, -0.13, 50.33], [-9.51, -4.56, 50.26], [-3.87, -0.99, 50.25], [-3.7, -5.67, 50.27], [-0.17, -0.1, 48.69], [-9.53, -4.22, 48.62], [-2.71, -3.06, 48.68], [-1.83, -7.06, 48.66], [-4.28, -1.36, 47.76], [-3.35, -5.25, 47.8], [-0.72, -2.39, 47.55], [-2.66, -9.02, 47.55], [-2.25, -0.75, 46.66], [-8.71, -2.02, 46.68], [-4.77, -3.52, 46.58], [-1.22, -4.9, 46.58], [-1.02, -2.8, 45.09], [-2.27, -8.76, 45.1], [-5.24, -3.67, 45.02], [-1.02, -4.44, 45.03], [-9.67, -4.83, 44.44], [-10.54, -10.41, 44.43], [-1.98, -0.71, 44.23], [-8.76, -2.32, 44.23], [-4.51, -2.65, 44.04], [-2.11, -5.1, 44.05], [-3.38, -9.37, 42.48], [-0.26, -1.69, 42.47], [-10.52, -6.08, 42.28], [-3.74, -4.47, 42.28], [-2.83, -1.97, 42.07], [-2.87, -6.83, 42.08], [-2.65, -8.34, 41.49], [-1.35, -2.35, 41.49], [-1.35, -3.99, 41.43], [-5.62, -3.26, 41.41], [-7.71, -3.26, 39.92], [-1.18, -1.94, 39.91], [-4.75, -0.86, 39.85], [-3.77, -4.74, 39.84], [-1.6, -4.37, 38.95], [-5.28, -3.06, 38.95], [-2.72, -0.22, 38.78], [-9.16, -1.54, 38.77], [-9.7, -3.73, 37.87], [-1.46, -10.29, 37.89], [-2.13, -6.55, 37.8], [-3.13, -2.66, 37.81], [-2.97, -0.6, 36.3], [-8.82, -1.34, 36.32], [-2.58, -6.69, 36.24], [-2.97, -2.24, 36.24], [-1.49, -2.62, 35.65], [-2.36, -8.2, 35.64], [-9.44, -3.73, 35.45], [-0.57, -0.12, 35.45], [-1.85, -5.66, 35.25], [-4.06, -2.9, 35.26], [-9.93, -1.94, 33.69], [-3.12, -9.93, 33.68], [-2.34, -3.88, 33.49], [-5.69, -2.27, 33.49], [-10.29, -4.99, 33.29], [-4.81, -4.62, 33.3], [-9.2, -0.92, 32.7], [-3.3, -0.15, 32.7], [-3.29, -1.79, 32.64], [-2.96, -6.27, 32.62], [-9.67, -1.09, 31.16], [-4.06, -10.13, 31.13], [-2.07, -3.79, 31.04], [-5.72, -2.56, 31.0], [-3.6, -2.2, 30.05], [-2.52, -5.97, 30.26], [-10.17, -3.2, 29.95], [-1.88, -9.77, 30.06], [-1.56, -1.46, 29.14], [-8.03, -2.73, 29.12], [-4.2, -4.66, 29.05], [-10.5, -5.62, 28.72], [-10.39, -3.4, 27.43], [-1.65, -9.49, 27.53], [-4.48, -4.17, 27.47], [-10.35, -5.05, 27.16], [-3.58, -0.08, 26.29], [-9.0, -0.37, 26.39], [-1.81, -1.53, 26.84], [-8.08, -2.67, 26.8], [-3.59, -2.8, 27.48], [-1.41, -5.66, 26.25], [-6.28, -6.49, 50.92], [-3.65, -8.91, 50.79], [-8.07, -8.05, 50.93], [-6.67, -1.98, 50.91], [-6.36, -9.57, 50.95], [-10.81, -9.05, 50.96], [-5.33, -5.35, 50.33], [-4.9, -9.78, 50.26], [-9.39, -6.21, 50.25], [-8.31, -0.45, 50.27], [-5.68, -5.32, 48.69], [-4.92, -9.44, 48.62], [-8.23, -8.28, 48.68], [-6.44, -1.84, 48.66], [-9.8, -6.58, 47.76], [-7.95, -0.03, 47.8], [-6.24, -7.61, 47.55], [-7.27, -3.8, 47.55], [-7.77, -5.97, 46.66], [-4.1, -7.24, 46.68], [-10.29, -8.74, 46.58], [-6.74, -10.12, 46.58], [-6.54, -8.02, 45.09], [-6.88, -3.54, 45.1], [-10.76, -8.89, 45.02], [-6.54, -9.66, 45.03], [-5.06, -10.04, 44.44], [-5.02, -5.19, 44.43], [-7.5, -5.93, 44.23], [-4.15, -7.54, 44.23], [-10.03, -7.86, 44.04], [-7.63, -10.32, 44.05], [-7.99, -4.15, 42.48], [-5.78, -6.91, 42.47], [-5.0, -0.87, 42.28], [-9.26, -9.69, 42.28], [-8.35, -7.19, 42.07], [-7.48, -1.61, 42.08], [-7.26, -3.12, 41.49], [-6.87, -7.57, 41.49], [-6.87, -9.21, 41.43], [-1.01, -8.48, 41.41], [-3.1, -8.48, 39.92], [-6.7, -7.15, 39.91], [-10.27, -6.08, 39.85], [-9.29, -9.96, 39.84], [-7.12, -9.59, 38.95], [-10.8, -8.28, 38.95], [-8.24, -5.44, 38.78], [-4.55, -6.75, 38.77], [-5.09, -8.95, 37.87], [-6.07, -5.07, 37.89], [-6.74, -1.33, 37.8], [-8.65, -7.87, 37.81], [-8.49, -5.82, 36.3], [-4.21, -6.56, 36.32], [-7.19, -1.47, 36.24], [-8.49, -7.46, 36.24], [-7.01, -7.84, 35.65], [-6.96, -2.98, 35.64], [-4.84, -8.95, 35.45], [-6.09, -5.34, 35.45], [-6.46, -0.44, 35.25], [-9.58, -8.12, 35.26], [-5.33, -7.16, 33.69], [-7.73, -4.71, 33.68], [-7.86, -9.1, 33.49], [-1.08, -7.49, 33.49], [-5.69, -10.21, 33.29], [-10.33, -9.84, 33.3], [-4.59, -6.14, 32.7], [-8.82, -5.37, 32.7], [-8.81, -7.01, 32.64], [-7.57, -1.05, 32.62], [-5.07, -6.26, 31.15], [-8.67, -4.93, 31.11], [-7.57, -9.04, 31.0], [-1.05, -7.74, 31.07], [-9.09, -7.4, 30.05], [-7.15, -0.79, 30.2], [-5.48, -8.36, 30.01], [-6.52, -4.57, 29.86], [-7.11, -6.76, 29.0], [-3.22, -7.9, 29.23], [-9.73, -9.97, 29.02], [-4.95, -0.26, 28.79], [-5.3, -8.43, 27.6], [-6.1, -3.88, 27.48], [-10.12, -9.59, 27.47], [-5.67, -10.02, 27.3], [-8.84, -5.16, 26.43], [-4.11, -5.33, 26.42], [-7.3, -7.4, 26.68], [-2.88, -7.56, 26.92], [-9.38, -8.15, 27.33], [-7.03, -9.97, 26.42]], "largest_force_eV_per_A": 0.026}, "notes_on_the_results": {"warnings": ["The joined cell has rearranged, moving an atom of O in La₂SiO₅ by 1.2 Å, and another search could end elsewhere."]}, "run_times": ["structure search with the learned potential PET-MAD and D3 (384 atoms): 1,494 s on 16 vCPUs (Intel Xeon).", "r²SCAN+rVV10 potentials and edges of a bulk crystal in our DFT code, 2 runs (4 to 32 atoms): 4 to 19 s each on 16 vCPUs (AMD EPYC, Intel Xeon).", "HSE06 band edges of a bulk crystal in our DFT code (4 atoms): 6 s on 16 vCPUs (AMD EPYC).", "HSE06 band edges of a bulk crystal in our DFT code (32 atoms): 12 s on 60 vCPUs (AMD EPYC).", "r²SCAN+rVV10 relaxation of a slab in our DFT code, 4 runs (192 to 384 atoms): 106 to 3,658 s each on 16 vCPUs (AMD EPYC, Intel Xeon).", "r²SCAN+rVV10 single point of a slab in our DFT code, 3 runs (192 to 384 atoms): 51 to 376 s each on 16 vCPUs (AMD EPYC)."]}